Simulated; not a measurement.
{"series": "Thermal ALD on ε-TaN(10-11) from TaI5", "what_changes": "the co-reactant", "about": "These values are gathered from the members' own records, and the series may have further members that aren't given here. A pair of members is compared in the methods that have both. The methods disagree on it if two put it in opposite orders, each by more than any stated margin, and it's otherwise too close to tell if one is within that margin. Signs are counted likewise. A percentage is null where the mean size is within the margin. Agreement between methods doesn't show that they're right.", "quantities": [{"quantity": "the lowest temperature at which the film grows, limited or not, in K", "methods_and_checks": ["Our own mean-field simulations of thermal ALD on one face of the film, every 25 °C from 50 to 650 °C, with rate constants from plane-wave DFT: rev-vdW-DF2's structures and vibrations, and each functional's single points. Doses are 10 Pa of the precursor for 2 s and 100 Pa of each co-reactant for 10 s. optB88-vdW is close kin to rev-vdW-DF2, and RPBE has no dispersion, which can give a molecule a false barrier to landing. The model has only the film's own surface and buries free carbon only where a quantity says so, so it can miss the decomposition that ends a real window. It assumes that by-products never return, so that an uphill cycle can run, that a dose of Si or B limits itself, and that just one layer of a compound film can react in a cycle, and mixes freely. It also assumes that H and a co-reactant's own species don't crowd the precursor's, though in DFT's layers they do. Many windows rest on that, so a note gives rev-vdW-DF2's value with shared crowding where it differs. Each cycle has its own list of steps, whose choice can change a carbon-bearing precursor's growth hundreds of times, and decide whether there is any. A full layer can jam, since a step's products need their whole size in it, which can give a false lack of growth. Growth can be very sensitive to those sizes: making one residue 7% smaller cut one cycle's a hundredfold, and giving fragments that differ only in H their own sizes, in place of one, moved some onsets by over 200 K, in several functionals alike. Growth counts as the film's where it's near its composition, the precursor doesn't go on depositing with its residues, and no one foreign solid stays favoured, with over one atom a nm² of its foreign elements on the face, through all the doses (in unlimited growth, the precursor's) of the last cycle, or of most of the last ones where they swing. One usually is after some dose, so a real film may be impure. Growth doesn't count as self-limited where a longer dose of the precursor, or of a co-reactant with Al or Zn, was found to raise the deposit steeply, to several layers. All four functionals put every checked deposition from a halide, a carbonyl or RuO4 too far uphill, by about half of its enthalpy's mean size, so a lack of growth, or etching, may be false even where they agree. This model missed our pass mark against published processes (70% of each outcome right, and temperatures within 50 K, better than guessing their median and 75% in order). So did an earlier version, whose cases guided its changes. It ran at its own doses, on flat faces, and is fitted to no case, but wasn't built blind to any. Growth counted, self-limited or not, at any temperature that the paper tried, unless one foreign solid stayed favoured. The figures are rev-vdW-DF2's. Its new cases are too few for a pass. Of 6 processes that grew the metal, it grew it in 3, but all of those are just old cases with one more dose. In 6 that grew an oxide or a nitride, it grew no metal, but nothing else either. For 7 precursors, its temperatures of decomposition were a mean 219 K from the published ones (42% of the absolute temperature; +162 K with its sign), or 120 K (23%; +40 K) if their carbon can become graphite, against 85 K for guessing their median. Many of the published ones are only upper bounds, and one is disputed. On the old cases, which are no test of the changes, it grew the metal in 19 of the 24 that did (RPBE in 4, and rev-vdW-DF2 in 2 if every adsorbate crowds every other), and wrongly in 3 of the 11 that didn't. It was off by 78 K (16%; +58 K) in 18 lowest reported temperatures of growth, against 47 K for guessing, and by 267 K (50%; +255 K) in 8 of decomposition, or 126 K (24%; +37 K) with graphite, against 86 K. Temperatures outside 50 to 650 °C count as those ends, and without graphite 9 of the 15 precursors didn't decompose below 650 °C. Most of the processes that grew the metal burn the ligands of Ru, Rh or Ir, and none confirms the model's growth from a chloride, or of a silicide or an aluminide. The model also missed our pass mark on published processes for Co, Cu, Ni, Pt, W and four nitrides, with no silicide or aluminide among them. They were listed beforehand, but the model was then changed after runs on closely related cycles, and a few weren't calculated. In rev-vdW-DF2 it grew the metal in 13 of 15 that did (7 if every adsorbate crowds every other, and 4 in RPBE), though two of those were only a Cu precursor's own decomposition. The count stayed at 13 until more of nitrogen's steps were added, which made it 14, but that came after these results had been seen, so the gain is no test. It grew the metal in just 2 of 12 more that had been set aside as poorer tests. It grew a conducting nitride in 2 of 10 that did, and only from 450 °C. Of 28 that gave an oxide, another nitride or nothing, it wrongly grew the conductor in 11 (4 with that crowding), and nothing in 14. With O₂ or O₃ as the only co-reactant, all 12 processes of Co, Cu, Ni and W really gave oxides, but it gave the metal in 7. It was off by a mean 122 K (23% of the absolute temperature; +89 K with its sign) in 11 lowest reported temperatures of growth, most of all on the nitrides, against 79 K for guessing their median. In 11 temperatures of decomposition, many only bounds and none on Cu or Ni, it was off by 264 K (51%; +264 K), or 135 K (26%; +84 K) with graphite, against 66 K. Those figures count as 650 °C the 2 that didn't grow below that, and the 7 that didn't decompose (1 with graphite)."], "members": [{"member": "(CH3)2NNH2", "note": "None up to 923 K in rev-vdW-DF2, r²SCAN+rVV10, optB88-vdW and RPBE. The cycles already deposit from 598 K in rev-vdW-DF2 (solid C), 698 K in r²SCAN+rVV10 (solid C) and 698 K in optB88-vdW (solid C), and only the favouring of that solid keeps this from counting. How much of it would form wasn't calculated. On a nitride the model has only some of the states through which a real cycle may run, and the metal has to lose its halogens and organic ligands before it joins the film. That can decide the outcome, so a lack of growth may be false. TaI4 leaves as fast as its vapour pressure in the model allows at 150 °C in rev-vdW-DF2; 200 to 225 °C in optB88-vdW. That rate is an upper bound, and the pressure can be several powers of ten off, so any etching, onset or end of growth there is unsure. In rev-vdW-DF2 TaI5's dose is over 10,000 times its vapour pressure at 50 °C, so it would probably just condense there. The model doesn't let it, so any growth there may be false. In rev-vdW-DF2 at 375 to 400 °C a dose converts or removes nearly all of the main solid in the one layer within reach, so with a deeper reach it might go on."}, {"member": "(CH3)3CNH2", "note": "None up to 923 K in rev-vdW-DF2, r²SCAN+rVV10, optB88-vdW and RPBE. On a nitride the model has only some of the states through which a real cycle may run, and the metal has to lose its halogens and organic ligands before it joins the film. That can decide the outcome, so a lack of growth may be false. TaI4 leaves as fast as its vapour pressure in the model allows at 150 °C in rev-vdW-DF2; 200 to 225 °C in optB88-vdW. That rate is an upper bound, and the pressure can be several powers of ten off, so any etching, onset or end of growth there is unsure. In rev-vdW-DF2 TaI5's dose is over 10,000 times its vapour pressure at 50 °C, so it would probably just condense there. The model doesn't let it, so any growth there may be false."}, {"member": "H2 and then NH3", "note": "With shared crowding, 773 K. On a nitride the model has only some of the states through which a real cycle may run, and the metal has to lose its halogens and organic ligands before it joins the film. That can decide the outcome, so a lack of growth may be false. At 325 °C in rev-vdW-DF2; 450 °C in r²SCAN+rVV10; 425 to 450 °C in optB88-vdW; 500 °C in RPBE the deposit has over 1.25 N for each Ta, so it's partly or wholly a higher nitride, though within 9 at.% of TaN. TaI4 leaves as fast as its vapour pressure in the model allows at 150 °C in rev-vdW-DF2; 200 to 225 °C in optB88-vdW. That rate is an upper bound, and the pressure can be several powers of ten off, so any etching, onset or end of growth there is unsure. In rev-vdW-DF2 TaI5's dose is over 10,000 times its vapour pressure at 50 °C, so it would probably just condense there. The model doesn't let it, so any growth there may be false. In rev-vdW-DF2 at 375 °C more of the metal goes into Ta5N6 than into TaN. It counts as the film because the whole deposit is within 9 at.% of its composition. In rev-vdW-DF2 at 300 to 400 °C a dose converts or removes nearly all of the main solid in the one layer within reach, so with a deeper reach it might go on.", "rev-vdW-DF2": 598.0, "r²SCAN+rVV10": 723.0, "optB88-vdW": 698.0, "RPBE": 773.0}, {"member": "N2H4", "note": "With shared crowding, 548 K. On a nitride the model has only some of the states through which a real cycle may run, and the metal has to lose its halogens and organic ligands before it joins the film. That can decide the outcome, so a lack of growth may be false. At 425 °C in r²SCAN+rVV10; 425 to 450 °C in optB88-vdW; 500 °C in RPBE the deposit has over 1.25 N for each Ta, so it's partly or wholly a higher nitride, though within 9 at.% of TaN. TaI4 leaves as fast as its vapour pressure in the model allows at 150 °C in rev-vdW-DF2; 200 to 225 °C in optB88-vdW. That rate is an upper bound, and the pressure can be several powers of ten off, so any etching, onset or end of growth there is unsure. In rev-vdW-DF2 TaI5's dose is over 10,000 times its vapour pressure at 50 °C, so it would probably just condense there. The model doesn't let it, so any growth there may be false. In rev-vdW-DF2 at 375 °C more of the metal goes into Ta5N6 than into TaN. It counts as the film because the whole deposit is within 9 at.% of its composition. In rev-vdW-DF2 at 200 to 400 °C a dose converts or removes nearly all of the main solid in the one layer within reach, so with a deeper reach it might go on.", "rev-vdW-DF2": 598.0, "r²SCAN+rVV10": 698.0, "optB88-vdW": 698.0, "RPBE": 773.0}, {"member": "NH3", "note": "With shared crowding, 773 K. On a nitride the model has only some of the states through which a real cycle may run, and the metal has to lose its halogens and organic ligands before it joins the film. That can decide the outcome, so a lack of growth may be false. At 450 °C in r²SCAN+rVV10; 425 to 450 °C in optB88-vdW; 500 °C in RPBE the deposit has over 1.25 N for each Ta, so it's partly or wholly a higher nitride, though within 9 at.% of TaN. TaI4 leaves as fast as its vapour pressure in the model allows at 150 °C in rev-vdW-DF2; 200 to 225 °C in optB88-vdW. That rate is an upper bound, and the pressure can be several powers of ten off, so any etching, onset or end of growth there is unsure. In rev-vdW-DF2 TaI5's dose is over 10,000 times its vapour pressure at 50 °C, so it would probably just condense there. The model doesn't let it, so any growth there may be false. In rev-vdW-DF2 at 375 °C more of the metal goes into Ta5N6 than into TaN. It counts as the film because the whole deposit is within 9 at.% of its composition. In rev-vdW-DF2 at 325 to 400 °C a dose converts or removes nearly all of the main solid in the one layer within reach, so with a deeper reach it might go on.", "rev-vdW-DF2": 623.0, "r²SCAN+rVV10": 723.0, "optB88-vdW": 698.0, "RPBE": 773.0}, {"member": "NH3 and then H2", "note": "With shared crowding, 748 K. On a nitride the model has only some of the states through which a real cycle may run, and the metal has to lose its halogens and organic ligands before it joins the film. That can decide the outcome, so a lack of growth may be false. At 350 to 375 °C in optB88-vdW; 325 °C in RPBE the deposit has over 1.25 N for each Ta, so it's partly or wholly a higher nitride, though within 9 at.% of TaN. TaI4 leaves as fast as its vapour pressure in the model allows at 150 °C in rev-vdW-DF2; 200 to 225 °C in optB88-vdW. That rate is an upper bound, and the pressure can be several powers of ten off, so any etching, onset or end of growth there is unsure. In rev-vdW-DF2 TaI5's dose is over 10,000 times its vapour pressure at 50 °C, so it would probably just condense there. The model doesn't let it, so any growth there may be false. In rev-vdW-DF2 at 275 to 400 °C a dose converts or removes nearly all of the main solid in the one layer within reach, so with a deeper reach it might go on.", "rev-vdW-DF2": 573.0, "r²SCAN+rVV10": 648.0, "optB88-vdW": 623.0, "RPBE": 598.0}], "agreement": {"margin": 25.0, "all methods but RPBE": {"on_each_member's_sign": {"agree": 4, "disagree": 0}, "on_each_pair's_order": {"agree": 1, "disagree": 0, "too_close_to_tell": 5}}, "all methods": {"on_each_member's_sign": {"agree": 4, "disagree": 0}, "on_each_pair's_order": {"agree": 1, "disagree": 0, "too_close_to_tell": 5}}, "r²SCAN+rVV10 against rev-vdW-DF2": {"on_each_member's_sign": {"agree": 4, "disagree": 0}, "on_each_pair's_order": {"agree": 1, "disagree": 0, "too_close_to_tell": 5}, "mean_difference": 100.0, "mean_absolute_difference_as_percent_of_the_mean_size": 16.7, "mean_absolute_difference_in_changes_between_members_as_percent_of_their_mean_size": null}, "optB88-vdW against rev-vdW-DF2": {"on_each_member's_sign": {"agree": 4, "disagree": 0}, "on_each_pair's_order": {"agree": 1, "disagree": 0, "too_close_to_tell": 5}, "mean_difference": 81.2, "mean_absolute_difference_as_percent_of_the_mean_size": 13.6, "mean_absolute_difference_in_changes_between_members_as_percent_of_their_mean_size": null}, "RPBE against rev-vdW-DF2": {"on_each_member's_sign": {"agree": 4, "disagree": 0}, "on_each_pair's_order": {"agree": 1, "disagree": 0, "too_close_to_tell": 5}, "mean_difference": 131.0, "mean_absolute_difference_as_percent_of_the_mean_size": 21.9, "mean_absolute_difference_in_changes_between_members_as_percent_of_their_mean_size": null}}}, {"quantity": "the width of the film's window of self-limited growth up to 400 °C, in K (25 for each temperature in it)", "methods_and_checks": ["Our own mean-field simulations of thermal ALD on one face of the film, every 25 °C from 50 to 650 °C, with rate constants from plane-wave DFT: rev-vdW-DF2's structures and vibrations, and each functional's single points. Doses are 10 Pa of the precursor for 2 s and 100 Pa of each co-reactant for 10 s. optB88-vdW is close kin to rev-vdW-DF2, and RPBE has no dispersion, which can give a molecule a false barrier to landing. The model has only the film's own surface and buries free carbon only where a quantity says so, so it can miss the decomposition that ends a real window. It assumes that by-products never return, so that an uphill cycle can run, that a dose of Si or B limits itself, and that just one layer of a compound film can react in a cycle, and mixes freely. It also assumes that H and a co-reactant's own species don't crowd the precursor's, though in DFT's layers they do. Many windows rest on that, so a note gives rev-vdW-DF2's value with shared crowding where it differs. Each cycle has its own list of steps, whose choice can change a carbon-bearing precursor's growth hundreds of times, and decide whether there is any. A full layer can jam, since a step's products need their whole size in it, which can give a false lack of growth. Growth can be very sensitive to those sizes: making one residue 7% smaller cut one cycle's a hundredfold, and giving fragments that differ only in H their own sizes, in place of one, moved some onsets by over 200 K, in several functionals alike. Growth counts as the film's where it's near its composition, the precursor doesn't go on depositing with its residues, and no one foreign solid stays favoured, with over one atom a nm² of its foreign elements on the face, through all the doses (in unlimited growth, the precursor's) of the last cycle, or of most of the last ones where they swing. One usually is after some dose, so a real film may be impure. Growth doesn't count as self-limited where a longer dose of the precursor, or of a co-reactant with Al or Zn, was found to raise the deposit steeply, to several layers. All four functionals put every checked deposition from a halide, a carbonyl or RuO4 too far uphill, by about half of its enthalpy's mean size, so a lack of growth, or etching, may be false even where they agree. This model missed our pass mark against published processes (70% of each outcome right, and temperatures within 50 K, better than guessing their median and 75% in order). So did an earlier version, whose cases guided its changes. It ran at its own doses, on flat faces, and is fitted to no case, but wasn't built blind to any. Growth counted, self-limited or not, at any temperature that the paper tried, unless one foreign solid stayed favoured. The figures are rev-vdW-DF2's. Its new cases are too few for a pass. Of 6 processes that grew the metal, it grew it in 3, but all of those are just old cases with one more dose. In 6 that grew an oxide or a nitride, it grew no metal, but nothing else either. For 7 precursors, its temperatures of decomposition were a mean 219 K from the published ones (42% of the absolute temperature; +162 K with its sign), or 120 K (23%; +40 K) if their carbon can become graphite, against 85 K for guessing their median. Many of the published ones are only upper bounds, and one is disputed. On the old cases, which are no test of the changes, it grew the metal in 19 of the 24 that did (RPBE in 4, and rev-vdW-DF2 in 2 if every adsorbate crowds every other), and wrongly in 3 of the 11 that didn't. It was off by 78 K (16%; +58 K) in 18 lowest reported temperatures of growth, against 47 K for guessing, and by 267 K (50%; +255 K) in 8 of decomposition, or 126 K (24%; +37 K) with graphite, against 86 K. Temperatures outside 50 to 650 °C count as those ends, and without graphite 9 of the 15 precursors didn't decompose below 650 °C. Most of the processes that grew the metal burn the ligands of Ru, Rh or Ir, and none confirms the model's growth from a chloride, or of a silicide or an aluminide. The model also missed our pass mark on published processes for Co, Cu, Ni, Pt, W and four nitrides, with no silicide or aluminide among them. They were listed beforehand, but the model was then changed after runs on closely related cycles, and a few weren't calculated. In rev-vdW-DF2 it grew the metal in 13 of 15 that did (7 if every adsorbate crowds every other, and 4 in RPBE), though two of those were only a Cu precursor's own decomposition. The count stayed at 13 until more of nitrogen's steps were added, which made it 14, but that came after these results had been seen, so the gain is no test. It grew the metal in just 2 of 12 more that had been set aside as poorer tests. It grew a conducting nitride in 2 of 10 that did, and only from 450 °C. Of 28 that gave an oxide, another nitride or nothing, it wrongly grew the conductor in 11 (4 with that crowding), and nothing in 14. With O₂ or O₃ as the only co-reactant, all 12 processes of Co, Cu, Ni and W really gave oxides, but it gave the metal in 7. It was off by a mean 122 K (23% of the absolute temperature; +89 K with its sign) in 11 lowest reported temperatures of growth, most of all on the nitrides, against 79 K for guessing their median. In 11 temperatures of decomposition, many only bounds and none on Cu or Ni, it was off by 264 K (51%; +264 K), or 135 K (26%; +84 K) with graphite, against 66 K. Those figures count as 650 °C the 2 that didn't grow below that, and the 7 that didn't decompose (1 with graphite)."], "members": [{"member": "(CH3)2NNH2", "note": "On a nitride the model has only some of the states through which a real cycle may run, and the metal has to lose its halogens and organic ligands before it joins the film. That can decide the outcome, so a lack of growth may be false. TaI4 leaves as fast as its vapour pressure in the model allows at 150 °C in rev-vdW-DF2; 200 to 225 °C in optB88-vdW. That rate is an upper bound, and the pressure can be several powers of ten off, so any etching, onset or end of growth there is unsure. In rev-vdW-DF2 TaI5's dose is over 10,000 times its vapour pressure at 50 °C, so it would probably just condense there. The model doesn't let it, so any growth there may be false. In rev-vdW-DF2 at 375 to 400 °C a dose converts or removes nearly all of the main solid in the one layer within reach, so with a deeper reach it might go on.", "rev-vdW-DF2": 0.0, "r²SCAN+rVV10": 0.0, "optB88-vdW": 0.0, "RPBE": 0.0}, {"member": "(CH3)3CNH2", "note": "On a nitride the model has only some of the states through which a real cycle may run, and the metal has to lose its halogens and organic ligands before it joins the film. That can decide the outcome, so a lack of growth may be false. TaI4 leaves as fast as its vapour pressure in the model allows at 150 °C in rev-vdW-DF2; 200 to 225 °C in optB88-vdW. That rate is an upper bound, and the pressure can be several powers of ten off, so any etching, onset or end of growth there is unsure. In rev-vdW-DF2 TaI5's dose is over 10,000 times its vapour pressure at 50 °C, so it would probably just condense there. The model doesn't let it, so any growth there may be false.", "rev-vdW-DF2": 0.0, "r²SCAN+rVV10": 0.0, "optB88-vdW": 0.0, "RPBE": 0.0}, {"member": "H2 and then NH3", "note": "With shared crowding, 0 K. On a nitride the model has only some of the states through which a real cycle may run, and the metal has to lose its halogens and organic ligands before it joins the film. That can decide the outcome, so a lack of growth may be false. At 325 °C in rev-vdW-DF2; 450 °C in r²SCAN+rVV10; 425 to 450 °C in optB88-vdW; 500 °C in RPBE the deposit has over 1.25 N for each Ta, so it's partly or wholly a higher nitride, though within 9 at.% of TaN. TaI4 leaves as fast as its vapour pressure in the model allows at 150 °C in rev-vdW-DF2; 200 to 225 °C in optB88-vdW. That rate is an upper bound, and the pressure can be several powers of ten off, so any etching, onset or end of growth there is unsure. In rev-vdW-DF2 TaI5's dose is over 10,000 times its vapour pressure at 50 °C, so it would probably just condense there. The model doesn't let it, so any growth there may be false. In rev-vdW-DF2 at 375 °C more of the metal goes into Ta5N6 than into TaN. It counts as the film because the whole deposit is within 9 at.% of its composition. In rev-vdW-DF2 at 300 to 400 °C a dose converts or removes nearly all of the main solid in the one layer within reach, so with a deeper reach it might go on.", "rev-vdW-DF2": 100.0, "r²SCAN+rVV10": 0.0, "optB88-vdW": 0.0, "RPBE": 0.0}, {"member": "N2H4", "note": "With shared crowding, 150 K. On a nitride the model has only some of the states through which a real cycle may run, and the metal has to lose its halogens and organic ligands before it joins the film. That can decide the outcome, so a lack of growth may be false. At 425 °C in r²SCAN+rVV10; 425 to 450 °C in optB88-vdW; 500 °C in RPBE the deposit has over 1.25 N for each Ta, so it's partly or wholly a higher nitride, though within 9 at.% of TaN. TaI4 leaves as fast as its vapour pressure in the model allows at 150 °C in rev-vdW-DF2; 200 to 225 °C in optB88-vdW. That rate is an upper bound, and the pressure can be several powers of ten off, so any etching, onset or end of growth there is unsure. In rev-vdW-DF2 TaI5's dose is over 10,000 times its vapour pressure at 50 °C, so it would probably just condense there. The model doesn't let it, so any growth there may be false. In rev-vdW-DF2 at 375 °C more of the metal goes into Ta5N6 than into TaN. It counts as the film because the whole deposit is within 9 at.% of its composition. In rev-vdW-DF2 at 200 to 400 °C a dose converts or removes nearly all of the main solid in the one layer within reach, so with a deeper reach it might go on.", "rev-vdW-DF2": 100.0, "r²SCAN+rVV10": 0.0, "optB88-vdW": 0.0, "RPBE": 0.0}, {"member": "NH3", "note": "With shared crowding, 0 K. On a nitride the model has only some of the states through which a real cycle may run, and the metal has to lose its halogens and organic ligands before it joins the film. That can decide the outcome, so a lack of growth may be false. At 450 °C in r²SCAN+rVV10; 425 to 450 °C in optB88-vdW; 500 °C in RPBE the deposit has over 1.25 N for each Ta, so it's partly or wholly a higher nitride, though within 9 at.% of TaN. TaI4 leaves as fast as its vapour pressure in the model allows at 150 °C in rev-vdW-DF2; 200 to 225 °C in optB88-vdW. That rate is an upper bound, and the pressure can be several powers of ten off, so any etching, onset or end of growth there is unsure. In rev-vdW-DF2 TaI5's dose is over 10,000 times its vapour pressure at 50 °C, so it would probably just condense there. The model doesn't let it, so any growth there may be false. In rev-vdW-DF2 at 375 °C more of the metal goes into Ta5N6 than into TaN. It counts as the film because the whole deposit is within 9 at.% of its composition. In rev-vdW-DF2 at 325 to 400 °C a dose converts or removes nearly all of the main solid in the one layer within reach, so with a deeper reach it might go on.", "rev-vdW-DF2": 75.0, "r²SCAN+rVV10": 0.0, "optB88-vdW": 0.0, "RPBE": 0.0}, {"member": "NH3 and then H2", "note": "With shared crowding, 0 K. On a nitride the model has only some of the states through which a real cycle may run, and the metal has to lose its halogens and organic ligands before it joins the film. That can decide the outcome, so a lack of growth may be false. At 350 to 375 °C in optB88-vdW; 325 °C in RPBE the deposit has over 1.25 N for each Ta, so it's partly or wholly a higher nitride, though within 9 at.% of TaN. TaI4 leaves as fast as its vapour pressure in the model allows at 150 °C in rev-vdW-DF2; 200 to 225 °C in optB88-vdW. That rate is an upper bound, and the pressure can be several powers of ten off, so any etching, onset or end of growth there is unsure. In rev-vdW-DF2 TaI5's dose is over 10,000 times its vapour pressure at 50 °C, so it would probably just condense there. The model doesn't let it, so any growth there may be false. In rev-vdW-DF2 at 275 to 400 °C a dose converts or removes nearly all of the main solid in the one layer within reach, so with a deeper reach it might go on.", "rev-vdW-DF2": 125.0, "r²SCAN+rVV10": 25.0, "optB88-vdW": 75.0, "RPBE": 75.0}], "agreement": {"margin": 25.0, "all methods but RPBE": {"on_each_member's_sign": {"agree": 0, "disagree": 0, "too_close_to_tell": 6}, "on_each_pair's_order": {"agree": 0, "disagree": 0, "too_close_to_tell": 15}}, "all methods": {"on_each_member's_sign": {"agree": 0, "disagree": 0, "too_close_to_tell": 6}, "on_each_pair's_order": {"agree": 0, "disagree": 0, "too_close_to_tell": 15}}, "r²SCAN+rVV10 against rev-vdW-DF2": {"on_each_member's_sign": {"agree": 0, "disagree": 0, "too_close_to_tell": 6}, "on_each_pair's_order": {"agree": 0, "disagree": 0, "too_close_to_tell": 15}, "mean_difference": -62.5, "mean_absolute_difference_as_percent_of_the_mean_size": 93.8, "mean_absolute_difference_in_changes_between_members_as_percent_of_their_mean_size": 86.8}, "optB88-vdW against rev-vdW-DF2": {"on_each_member's_sign": {"agree": 1, "disagree": 0, "too_close_to_tell": 5}, "on_each_pair's_order": {"agree": 3, "disagree": 0, "too_close_to_tell": 12}, "mean_difference": -54.2, "mean_absolute_difference_as_percent_of_the_mean_size": 81.2, "mean_absolute_difference_in_changes_between_members_as_percent_of_their_mean_size": 86.8}, "RPBE against rev-vdW-DF2": {"on_each_member's_sign": {"agree": 1, "disagree": 0, "too_close_to_tell": 5}, "on_each_pair's_order": {"agree": 3, "disagree": 0, "too_close_to_tell": 12}, "mean_difference": -54.2, "mean_absolute_difference_as_percent_of_the_mean_size": 81.2, "mean_absolute_difference_in_changes_between_members_as_percent_of_their_mean_size": 86.8}}}]}